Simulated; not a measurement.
{"subject": "a clean grain boundary", "material": "MoP (WC type)", "boundary": "(50-51) twin boundary", "method": "Plane-wave PAW DFT in our DFT code, at 0 K, without vibrations or spin–orbit coupling. The cell is a periodic bicrystal of 96 atoms, with two equivalent boundaries about 13 Å apart. r²SCAN relaxed its atoms (to 0.01 eV/Å, from a shaken start in place of the program's test for saddles) and its third vector, with the other two held at r²SCAN's bulk lattice. The boundary's energy is the bicrystal's excess over the perfect crystal, on the same k-points in the plane. The work of separation is the energy to part one boundary into two faces in the same repeat, so it has no plastic work and no larger reconstruction. The faces are as the cut leaves them, and may keep part of the boundary. r²SCAN relaxed the faces on a coarser mesh, and their energy is on the bicrystal's. The values in PBEsol and RPBE are single points on r²SCAN's structures, scaled evenly to each method's own bulk volume. The bicrystal's mesh has 72 k-points, a Gaussian smearing of 0.15 eV is extrapolated to none, and the smooth cutoff's middle is 450 eV in r²SCAN, 450 eV in PBEsol and 450 eV in RPBE. The search for lower electronic states was on for these energies.", "search": "Potentials only proposed the structures. 1,330 trials, many with annealing, varied the grains' slide and the boundary's number of atoms, in repeats of up to 2 coincidence cells, at the crystal's own composition. Most ran on the learned potential NEP89, and the learned potential PET-MAD ranked the best. The first two searches, which were independent, ended on the same energy. r²SCAN relaxed 4 candidates, and this is the lowest that ended soundly, or the simplest within 0.003 J/m² plus 0.7% of it. The cut is the weakest that the potential found among 71 flat and wavy ones, with the two weakest compared in r²SCAN.", "lab_check": "Our energies of conducting compounds' boundaries have no lab check, as we found no usable measurement.", "our_tests": "These are of samples from all our crystals. Of 62 boundaries searched again, about three times as long and from other seeds, 4 fell by 3 to 5% in energy and no other by over 1%. In 30, grains 1.7 times as thick changed the energy by 1.3% on average (at most 6.5%), and the excess volume by 0.03 Å (10% of its mean). Relaxing 13 again, with no symmetry and the program's own tolerances and test for saddles, left 12 within 0.5%, while one grain of the other transformed. On six, VASP's r²SCAN was within 3% of our DFT code's in the work of separation, and in the energy within 4%, or 0.003 J/m² for a twin of 0.02.", "doubts": ["Its work of separation is an upper bound, as a larger repeat or a further search may find a weaker cut.", "Some of these results are doubtful; see the notes after them."], "geometry": {"relation": "The upper grain is the lower one turned by 180° about the boundary's normal.", "disorientation_deg": 20, "lower_grain's_directions": {"x": "[1-210]", "y": "[1 0 -1 -10]"}, "r²SCAN_lattice_constants_A": [3.235, 3.235, 3.181], "in_series": ["twins by 180° on planes through [1-210], at 160° (twice the plane's angle to (0001))"]}, "boundary_energy_J_m2": {"r²SCAN": 1.478, "PBEsol": 1.438, "RPBE": 1.314}, "work_of_separation_J_m2": {"r²SCAN": 3.15, "PBEsol": 3.53, "RPBE": 2.59}, "agreement": "The methods agree on the sign of the boundary's energy, and span 11% of r²SCAN's value. The methods agree on the sign of the work of separation, and span 30% of r²SCAN's value.", "r²SCAN_plain_faces": {"about": "r²SCAN relaxed the perfect crystal's slab, 14 Å thick or more and in its smallest repeat, at the flat cut on this plane that the potential found weakest. Where the grains' planes differ, it's the mean of their two slabs. They weren't rebuilt, and here lie well above the faces that the boundary's own cut leaves. The work to those faces is the work of that cleaving less the boundary's energy.", "work_of_cleaving_the_perfect_crystal_J_m2": 5.29, "work_of_separation_to_those_faces_J_m2": 3.82}, "r²SCAN_form": {"about": "A bond joins unlike atoms within 3.07 Å, so any between like atoms go uncounted. An atom is disturbed if its nearest shells, of twelve or more atoms, lie, as a root mean square, over a tenth of the shortest bond from their places in either grain. A hole's radius is the distance from its middle to the nearest nucleus. Counts are for one boundary.", "excess_volume_A3_per_A2": 0.23, "repeat_in_coincidence_cells": 1, "repeat's_area_A2": 52.3, "the_boundary's_plane_is": "no mirror or glide plane", "disturbed_atoms_per_nm2": 36.4, "net_bonds_missing_per_nm2": 1.9, "bonds_cut_in_separation_per_nm2": 21.1, "shortest_distances_A": {"bicrystal": {"Mo–Mo": 2.85, "Mo–P": 2.31, "P–P": 2.58}, "bulk": {"Mo–Mo": 3.18, "Mo–P": 2.45, "P–P": 3.18}}, "roomiest_hole's_radius_A": {"bicrystal": 2.09, "bulk": 2.03}}, "r²SCAN_sites": {"about": "The 12 most disturbed of the boundary's unlike sites, and then the bulk's.", "columns": ["element", "height_over_the_boundary_A", "in_each_repeat", "bonds", "shortest_bond_A", "mean_bond_A", "voronoi_volume_A3", "bader_charge_e"], "rows": [["P", -1.1, 1, 5, 2.45, 2.55, 15.4, -0.6], ["P", -0.53, 1, 6, 2.45, 2.47, 14.8, -0.86], ["Mo", 1.6, 1, 6, 2.45, 2.55, 16.0, 0.83], ["Mo", -1.45, 1, 6, 2.31, 2.46, 14.3, 0.81], ["Mo", 1.28, 1, 6, 2.47, 2.48, 14.6, 0.81], ["P", -0.51, 1, 7, 2.4, 2.63, 15.9, -0.94], ["Mo", 0.73, 1, 6, 2.45, 2.48, 14.8, 0.83], ["Mo", 0.41, 1, 5, 2.36, 2.54, 15.5, 0.66], ["P", -3.08, 1, 5, 2.31, 2.36, 12.8, -0.62], ["Mo", -1.49, 1, 6, 2.48, 2.49, 15.2, 0.85], ["P", 3.03, 1, 7, 2.4, 2.54, 14.2, -0.87], ["Mo", -3.4, 1, 7, 2.37, 2.49, 13.8, 0.85], ["Mo", "bulk", null, 6, 2.45, 2.45, 14.4, 0.81], ["P", "bulk", null, 6, 2.45, 2.45, 14.4, -0.81]]}, "r²SCAN_other_forms": [{"repeat_in_coincidence_cells": 1, "boundary_energy_J_m2": 1.515, "excess_volume_A3_per_A2": 0.23}, {"repeat_in_coincidence_cells": 1, "boundary_energy_J_m2": 1.703, "excess_volume_A3_per_A2": 0.3}], "r²SCAN_structure": {"about": "The relaxed bicrystal, in Cartesian Å. One boundary lies at z = 13.48, and the other at about 0.", "cell": [[3.235, 0.0, 0.0], [-1.618, 16.151, 0.0], [0.0, 0.0, 26.956]], "atoms": ["Mo 0.81 13.47 0.12", "Mo 2.43 0.71 0.41", "Mo 0.81 9.94 0.73", "P -0.81 15.09 0.97", "P -0.81 11.81 1.23", "Mo 0.81 6.64 1.28", "Mo 0.81 3.40 1.60", "P -0.81 8.46 1.87", "P 2.43 5.14 2.40", "Mo 0.81 0.49 2.74", "Mo -0.81 13.54 2.96", "P 2.43 2.23 3.03", "Mo -0.81 10.40 3.42", "P 0.81 15.17 3.77", "Mo 2.43 7.19 3.96", "P 0.81 12.11 4.12", "P 0.81 8.97 4.58", "Mo 2.43 4.07 4.62", "P 0.81 5.79 5.17", "Mo 2.43 0.95 5.29", "Mo 0.81 13.95 5.82", "P 0.81 2.67 5.85", "Mo 0.81 10.85 6.22", "P -0.81 15.67 6.49", "Mo 0.81 7.71 6.68", "P -0.81 12.56 6.97", "Mo 0.81 4.56 7.34", "P -0.81 9.47 7.35", "P 2.43 6.31 7.86", "Mo 0.81 1.42 8.03", "P 2.43 3.13 8.59", "Mo -0.81 14.42 8.60", "Mo -0.81 11.32 9.06", "P 0.81 16.14 9.25", "Mo -0.81 8.20 9.40", "P 0.81 13.00 9.87", "Mo 2.43 5.07 10.08", "P 0.81 9.94 10.15", "P 0.81 6.77 10.40", "Mo 2.43 1.97 10.76", "Mo 0.81 14.91 11.35", "P 0.81 3.73 11.45", "P 0.81 0.51 11.87", "Mo 0.81 11.62 11.99", "Mo 0.81 8.41 12.03", "P 2.43 6.43 12.38", "P -0.81 10.00 12.95", "P -0.81 13.23 12.97", "Mo 0.81 2.68 13.60", "Mo -0.81 15.44 13.89", "Mo 0.81 6.21 14.21", "P 2.43 1.06 14.45", "P 2.43 4.34 14.71", "Mo 0.81 9.51 14.75", "Mo 0.81 12.75 15.08", "P 2.43 7.70 15.35", "P -0.81 11.01 15.87", "Mo 0.81 15.66 16.22", "Mo 2.43 2.61 16.43", "P -0.81 13.92 16.51", "Mo 2.43 5.75 16.90", "P 0.81 0.98 17.25", "Mo -0.81 8.96 17.44", "P 0.81 4.04 17.60", "P 0.81 7.18 18.06", "Mo -0.81 12.08 18.10", "P 0.81 10.36 18.65", "Mo -0.81 15.20 18.76", "Mo 0.81 2.20 19.29", "P 0.81 13.49 19.33", "Mo 0.81 5.30 19.70", "P 2.43 0.48 19.97", "Mo 0.81 8.44 20.16", "P 2.43 3.59 20.45", "Mo 0.81 11.59 20.82", "P 2.43 6.68 20.83", "P -0.81 9.84 21.33", "Mo 0.81 14.73 21.51", "P -0.81 13.02 22.07", "Mo 2.43 1.73 22.08", "Mo 2.43 4.84 22.54", "P 0.81 0.01 22.73", "Mo 2.43 7.95 22.87", "P 0.81 3.15 23.35", "Mo -0.81 11.08 23.55", "P 0.81 6.22 23.63", "P 0.81 9.38 23.88", "Mo -0.81 14.18 24.23", "Mo 0.81 1.25 24.83", "P 0.81 12.42 24.92", "P 0.81 15.64 25.35", "Mo 0.81 4.53 25.47", "Mo 0.81 7.74 25.51", "P -0.81 9.72 25.86", "P 2.43 6.15 26.43", "P 2.43 2.92 26.44"]}, "notes_on_the_results": {"doubts": ["Few or none of the search's random starts led straight to this form, so a lower one may well exist.", "The grains are distorted even in their middles (an atom's neighbours lie up to 0.13 Å from their places), so the two boundaries interact. ", "Its other forms may differ from it only in their grains' thickness.", "In r²SCAN and RPBE the cleaved cell is spin-polarised."]}, "run_times": ["search for the boundary's low forms, on the learned potential NEP89 (in LAMMPS) and the learned potential PET-MAD, 2 runs: 1,059 to 1,103 s each on 16 vCPUs (AMD EPYC).", "r²SCAN relaxation of the bulk, in our DFT code (2 atoms): 25 s on 16 vCPUs (AMD EPYC).", "r²SCAN relaxation of one form of the boundary, with single points of it and of the perfect crystal, in our DFT code, 3 runs (92 to 96 atoms): 314 to 764 s each on 16 vCPUs (AMD EPYC, Intel Xeon).", "r²SCAN relaxation of one form of the boundary, with single points of it and of the perfect crystal, in our DFT code (196 atoms): 1,300 s on 32 vCPUs (Intel Xeon).", "r²SCAN single points of the bicrystal and the perfect crystal, in our DFT code (96 atoms): 2,011 s on 16 vCPUs (AMD EPYC).", "search for the weakest cut, on the learned potential PET-MAD (96 atoms): 118 s on 16 vCPUs (Intel Xeon).", "r²SCAN relaxation and single point of the cleaved cell, in our DFT code (96 atoms): 3,121 s on 32 vCPUs (AMD EPYC).", "r²SCAN relaxation and single point of the cleaved cell, in our DFT code, 2 runs (52 to 96 atoms): 105 to 108 s each on one H100.", "PBEsol relaxation of the bulk, in our DFT code (2 atoms): 21 s on 16 vCPUs (AMD EPYC).", "PBEsol single points of the bicrystal and the perfect crystal, in our DFT code (96 atoms): 36 s on one H100.", "PBEsol single point of the cleaved cell, in our DFT code (96 atoms): 30 s on one H100.", "RPBE relaxation of the bulk, in our DFT code (2 atoms): 25 s on 16 vCPUs (AMD EPYC).", "RPBE single points of the bicrystal and the perfect crystal, in our DFT code (96 atoms): 41 s on one H100.", "RPBE single point of the cleaved cell, in our DFT code (96 atoms): 36 s on one H100.", "r²SCAN single points of the bicrystal and the perfect crystal, in our DFT code, 2 runs (92 to 96 atoms): 57 to 82 s each on one H100.", "search for the perfect crystal's weakest flat cut, on the learned potential PET-MAD (52 atoms): 22 s on 8 vCPUs (Intel Xeon)."]}